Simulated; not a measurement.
{"formula": "La8Si5As", "space_group": "I-4", "property": "Bader charges", "method": {"name": "r²SCAN, with Bader's analysis of the density", "program": "our DFT code", "known_error": "In our tests on over 100 crystals, our DFT code's and VASP's mean charges of an element differed by 0.01 e in the median, and by about 0.3 e at most, in perchlorates, where our DFT code's match a calculation with all the electrons."}, "notes": ["A Bader charge is not an oxidation state: in a salt it's usually smaller, and in an alloy it also counts how the atoms share the space.", "Our own script averages the atoms' charges, and gives any maximum of the density on a bond between two like atoms of a non-metal or metalloid to those atoms.", "Electrons between the atoms, as in an electride, count as an atom's unless the density has a maximum there."], "values": {"mean_charges_e": {"La": 1.39, "Si": -1.87, "As": -1.74}, "mean_basin_volumes_Å3": {"La": 24.6, "Si": 34.8, "As": 34.3}}, "structure": {"cell": {"a": 9.327, "c": 9.324}, "sites": [["La", "8g", 0.0663, 0.3161, 0.94], ["La", "8g", 0.0683, 0.1828, 0.3087], ["Si", "2a", 0, 0, 0], ["Si", "8g", 0.1253, 0.2489, 0.625], ["As", "2c", 0, 0.5, 0.25]], "relaxed_in": "r²SCAN", "starting_structure": "a guess, made by putting other elements into another crystal's structure, and relaxing or resizing it with learned potentials"}, "ground_state": {"method": "r²SCAN", "program": "our DFT code", "energy_above_hull_meV_per_atom": 2, "magnetic_order": "none"}, "run_times": {"this_property": ["Our DFT code, r²SCAN single point with Bader charges (14 atoms, 6×6×6 k-mesh): 17 s on 16 vCPUs (AMD EPYC)."]}}